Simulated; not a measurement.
{"material": "P-4m2 AlInAs₂(100) [zincblende (110)] on Fm-3m ZrO₂(110)", "family": "junctions of semiconductors and insulators", "design": {"substrate": "ZrO2 Fm-3m", "film": "AlInAs2", "fit": 1}, "method": "One abrupt interface between two stoichiometric slabs in vacuum, at 0 K, with the film strained to the substrate. Indices are on the axes of each space group's standard setting. Each crystal was relaxed beforehand in r²SCAN+rVV10 in VASP. The learned potential PET-MAD ranked its faces and endings, and with D3 chose the arrangement, and but for magnetic metals and some other magnets set the film's thinning and inner displacements and each slab's far face, which DFT holds as they are. r²SCAN+rVV10 in our DFT code (PAW, 480 eV, dipole correction) relaxed up to 6 Å on each side of the interface, and the same atoms of each slab alone, for up to three pairs of endings. The values are those of the pair with the highest work of separation less the cost of its two cuts, which is the potential's less what the bare slabs gain in DFT. Band edges are those of the unstrained bulk crystals in HSE06, plus any spin–orbit shift from r²SCAN in VASP, lined up by the atoms' potentials in each slab's middle, and followed to the interface along any field there.", "check_against_measurements": {"summary": "The valence offsets were compared with published measurements on 103 pairs, whatever face was measured, and the conduction offsets on 40, many of them derived from measured gaps. They were 0.91 and 0.93 eV off (root mean square). Half of the valence offsets were within 0.38 eV, but 19 missed by over 1 eV, and the worst by 3.9 eV. Sorted afterwards, those with a face that is said to be made neutral by a partly filled plane, or with a warning of a field, did no better than predicting no change, and those with a gap of over 6 eV were about 1.2 eV off. The work and the dipole are unchecked. About a fifth of the library was added after this comparison: most of its magnets, ordered alloys and semimetals, every crystal of over 24 atoms, and those with Pr, Nd or a noble gas.", "properties": {"valence offset": {"bar": "missed, with a mean error in a change of 0.92 eV, against a bar of 0.35 and 1.76 for predicting no change", "least_change_taken_as_resolved": "0.95 eV"}, "conduction offset": {"bar": "missed, with a mean error in a change of 0.70 eV, against a bar of 0.35 and 1.42 for predicting no change", "least_change_taken_as_resolved": "0.95 eV"}}}, "known_limit": "Our DFT code often warns that a k-mesh, which is shifted off Γ, lacks the crystal's symmetry. For 107 bulk crystals with that warning, the HSE06 gaps were within 0.1 eV of VASP's. Its effect on the slabs is untested.", "warnings": ["Under this face, AlInAs₂'s ordered cell has planes with unlike shares of In and Al, where a random alloy's are alike. So its bare levels and the values belong to this ordering and ending, and needn't be the alloy's.", "AlInAs₂ is a small ordered cell, which stands for a crystal whose mixed atoms are usually disordered. Its gap and band edges may differ from a random one's by a few tenths of an eV.", "Nothing tests how far the two crystals would react in time, or whether this interface could be grown. Other faces, endings or oxygen contents can give very different values."], "caution": "Some of these results are doubtful; see the notes after them.", "substrate": {"formula": "ZrO2", "space_group": "Fm-3m", "lattice_lengths_A": [5.081, 5.081, 5.081], "face": "(110)", "cells_in_the_ending": 1, "outer_planes_before_relaxing": "ZrO₂, ZrO₂ at 1.8 Å", "on_the_relaxed_bare_face": "each element's outermost atom lies at a depth of 0.0 Å for O and 0.3 Å for Zr", "hse06_gap_eV": 5.0, "r2scan_rvv10_gap_without_spin_orbit_coupling_eV": 3.89, "spin_orbit_coupling_included": true, "bare_ionisation_energy_eV": 6.54, "bare_electron_affinity_eV": 1.54}, "film": {"formula": "AlInAs2", "space_group": "P-4m2", "lattice_lengths_A": [4.14, 4.14, 5.898], "face": "(100)", "cells_in_the_ending": 1, "outer_planes_before_relaxing": "AlAs, InAs at 2.1 Å", "on_the_relaxed_bare_face": "each element's outermost atom lies at a depth of 0.0 Å for As, 0.8 Å for Al and 2.2 Å for In", "note": "The lattice lengths are the unstrained crystal's, and the bare levels the strained film's.", "hse06_gap_eV": 1.4, "r2scan_rvv10_gap_without_spin_orbit_coupling_eV": 1.22, "spin_orbit_coupling_included": true, "bare_ionisation_energy_eV": 5.44, "bare_electron_affinity_eV": 4.04}, "fit": "3 cells of AlInAs₂(100) on 4 of ZrO₂(110), with [011] along [1-10], in 73.0 Å² and 204 atoms; the film is strained by +0.2% and −0.5% in the plane and +0.2% along its normal", "values": {"valence_offset_eV": 3.56, "conduction_offset_eV": -0.04, "work_of_separation_J_per_m2": 1.21, "shortest_distance_across_A": 1.72, "interface_dipole_eV": 2.46, "alignment": "between types I and II, as the two conduction edges are nearly level"}, "standard_errors": {}, "definitions": {"valence_offset_eV": "The film's valence edge less the substrate's.", "conduction_offset_eV": "The film's conduction edge less the substrate's.", "work_of_separation_J_per_m2": "The energy to part the interface into two relaxed slabs, with the film still strained.", "shortest_distance_across_A": "The shortest distance between an atom of the substrate and one of the film.", "interface_dipole_eV": "How far joining raises the film's levels against the substrate's, from where a common vacuum level puts them."}, "search": ["the learned potential PET-MAD, with D3's dispersion, relaxed 32 placings of 2 pairs of endings, and has a work of separation of 1.35 J/m² for this one", "ZrO₂ ends, before relaxing and in one cell of its face, in ZrO₂, ZrO₂ at 1.8 Å", "AlInAs₂ ends, before relaxing and in one cell of its face, in AlAs, InAs at 2.1 Å", "AlInAs₂'s indices are on its ordered cell's axes, and its (100) is the (110) face of its parent zincblende"], "other_endings": ["in the same DFT with AlInAs₂ ending in InAs, AlAs at 2.1 Å, which ranks 0.52 J/m² behind: valence offset +3.00 eV, conduction offset −0.60 eV, dipole +1.77 eV and work of separation 0.69 J/m², with a bare ionisation energy of 5.31 eV for AlInAs₂ and In–O nearest across (its joined cell's furthest atom, of O, moved 1.49 Å; less sure, for a rearranged joined cell and the start of a reaction or of mixing)"], "bonding": "shortest distance across 1.72 Å (Al–O, the film's atom first); contacts within 1.17 times their covalent radii and 0.7 Å of both atoms' shortest: Al–O 2.7 per nm² at 1.72–1.76 Å, As–Zr 2.7 per nm² at 2.82–2.87 Å", "structure": {"cell_A": [[7.185, 0.0, 0.0], [0.0, 10.161, 0.0], [0.0, 0.0, 57.6]], "symbols": "Zr O O Zr O O Zr O O Zr O O Zr O O Zr O O Zr O O Zr O O Zr O O Zr O O Zr O O Zr O O Zr O O Zr O O Zr O O Zr O O Zr O O Zr O O Zr O O Zr O O Zr O O Zr O O Zr O O Zr O O Zr O O Zr O O Zr O O Zr O O Zr O O Zr O O Zr O O Zr O O Zr O O Zr O O Zr O O Zr O O Zr O O Zr O O Zr O O Zr O O Zr O O Zr O O Zr O O Zr O O In As Al As In As Al As In As Al As In As Al As In As Al As In As Al As In As Al As In As Al As In As Al As In As Al As In As Al As In As Al As In As Al As In As Al As In As Al As In As Al As In As Al As In As Al As", "substrate_atoms": 132, "positions_from_the_learned_potential_A": [[0.0, 10.16, 7.15], [1.8, 1.23, 6.89], [1.8, 3.86, 6.89], [1.8, 2.54, 8.54], [0.0, 3.8, 8.72], [0.0, 1.27, 8.72], [7.18, 0.0, 10.59], [1.8, 1.27, 10.52], [1.8, 3.82, 10.52], [1.8, 2.54, 12.31], [0.0, 3.81, 12.31], [0.0, 1.27, 12.31], [0.0, 0.0, 14.1], [1.8, 1.27, 14.1], [1.8, 3.81, 14.1], [1.8, 2.54, 15.9], [0.0, 3.81, 15.9], [0.0, 1.27, 15.9], [0.0, 0.0, 17.7], [1.8, 1.27, 17.7], [1.8, 3.81, 17.7], [1.8, 2.54, 19.49], [0.0, 3.81, 19.49], [0.0, 1.27, 19.49], [7.18, 10.1, 21.25], [1.82, 1.23, 21.42], [1.78, 3.8, 21.22], [1.81, 2.48, 23.03], [0.24, 3.81, 23.26], [6.98, 1.25, 23.2], [0.21, 10.12, 24.82], [1.88, 1.33, 24.72], [3.09, 4.55, 26.59], [0.0, 5.08, 7.15], [1.8, 6.31, 6.89], [1.8, 8.94, 6.89], [1.8, 7.62, 8.54], [0.0, 8.88, 8.72], [0.0, 6.35, 8.72], [7.18, 5.08, 10.59], [1.8, 6.35, 10.52], [1.8, 8.9, 10.52], [1.8, 7.62, 12.31], [0.0, 8.89, 12.31], [0.0, 6.35, 12.31], [0.0, 5.08, 14.1], [1.8, 6.35, 14.1], [1.8, 8.89, 14.1], [1.8, 7.62, 15.9], [0.0, 8.89, 15.9], [0.0, 6.35, 15.9], [0.0, 5.08, 17.7], [1.8, 6.35, 17.7], [1.8, 8.89, 17.7], [1.8, 7.62, 19.49], [0.0, 8.89, 19.49], [0.0, 6.35, 19.49], [0.01, 5.14, 21.23], [1.79, 6.33, 21.35], [1.8, 8.89, 21.21], [1.78, 7.5, 23.18], [0.09, 8.81, 23.03], [7.02, 6.35, 23.06], [6.97, 5.16, 24.82], [1.73, 5.96, 24.67], [1.85, 8.87, 24.91], [3.59, 10.16, 7.15], [5.39, 1.23, 6.89], [5.39, 3.86, 6.89], [5.39, 2.54, 8.54], [3.59, 3.8, 8.72], [3.59, 1.27, 8.72], [3.59, 0.0, 10.59], [5.39, 1.27, 10.52], [5.39, 3.82, 10.52], [5.39, 2.54, 12.31], [3.59, 3.81, 12.31], [3.59, 1.27, 12.31], [3.59, 0.0, 14.1], [5.39, 1.27, 14.1], [5.39, 3.81, 14.1], [5.39, 2.54, 15.9], [3.59, 3.81, 15.9], [3.59, 1.27, 15.9], [3.59, 0.0, 17.7], [5.39, 1.27, 17.7], [5.39, 3.81, 17.7], [5.39, 2.54, 19.49], [3.59, 3.81, 19.49], [3.59, 1.27, 19.49], [3.62, 10.11, 21.23], [5.4, 1.28, 21.21], [5.4, 3.84, 21.42], [5.43, 2.61, 23.03], [3.36, 3.83, 23.2], [3.88, 1.25, 23.22], [3.46, 10.11, 24.79], [7.07, 0.71, 26.53], [5.37, 3.77, 24.73], [3.59, 5.08, 7.15], [5.39, 6.31, 6.89], [5.39, 8.94, 6.89], [5.39, 7.62, 8.54], [3.59, 8.88, 8.72], [3.59, 6.35, 8.72], [3.59, 5.08, 10.59], [5.39, 6.35, 10.52], [5.39, 8.9, 10.52], [5.39, 7.62, 12.31], [3.59, 8.89, 12.31], [3.59, 6.35, 12.31], [3.59, 5.08, 14.1], [5.39, 6.35, 14.1], [5.39, 8.89, 14.1], [5.39, 7.62, 15.9], [3.59, 8.89, 15.9], [3.59, 6.35, 15.9], [3.59, 5.08, 17.7], [5.39, 6.35, 17.7], [5.39, 8.89, 17.7], [5.39, 7.62, 19.49], [3.59, 8.89, 19.49], [3.59, 6.35, 19.49], [3.58, 5.14, 21.26], [5.38, 6.34, 21.19], [5.39, 8.9, 21.34], [5.38, 7.75, 23.21], [3.5, 8.88, 23.05], [3.69, 6.4, 23.06], [3.72, 5.12, 24.85], [5.38, 6.41, 25.02], [5.39, 9.28, 24.73], [0.26, 8.66, 50.06], [5.12, 7.76, 50.71], [4.21, 8.41, 48.52], [1.92, 7.49, 48.46], [0.61, 8.42, 46.36], [5.28, 7.65, 46.39], [4.21, 8.41, 44.31], [1.92, 7.49, 44.31], [0.62, 8.41, 42.24], [5.3, 7.64, 42.24], [4.21, 8.41, 40.16], [1.92, 7.49, 40.16], [0.62, 8.41, 38.09], [5.3, 7.64, 38.09], [4.21, 8.41, 36.01], [1.92, 7.49, 36.01], [0.62, 8.41, 33.94], [5.3, 7.64, 33.94], [4.19, 8.42, 31.89], [1.9, 7.51, 31.87], [0.63, 8.45, 29.74], [5.34, 7.61, 29.86], [3.84, 8.61, 28.25], [1.81, 7.48, 27.65], [2.65, 1.89, 50.06], [0.33, 0.99, 50.71], [6.6, 1.64, 48.52], [4.31, 0.72, 48.46], [3.0, 1.64, 46.36], [0.49, 0.88, 46.39], [6.6, 1.63, 44.31], [4.31, 0.71, 44.31], [3.01, 1.63, 42.24], [0.51, 0.87, 42.24], [6.6, 1.63, 40.16], [4.31, 0.71, 40.16], [3.01, 1.63, 38.09], [0.51, 0.87, 38.09], [6.6, 1.63, 36.01], [4.31, 0.71, 36.01], [3.01, 1.63, 33.94], [0.51, 0.87, 33.94], [6.54, 1.67, 31.91], [4.25, 0.73, 31.81], [2.88, 1.65, 29.69], [0.39, 0.89, 29.88], [6.45, 1.66, 27.82], [4.1, 0.76, 27.52], [5.05, 5.27, 50.06], [2.73, 4.38, 50.71], [1.81, 5.02, 48.52], [6.71, 4.1, 48.46], [5.4, 5.03, 46.36], [2.89, 4.27, 46.39], [1.81, 5.02, 44.31], [6.71, 4.1, 44.31], [5.41, 5.02, 42.24], [2.91, 4.25, 42.24], [1.81, 5.02, 40.16], [6.71, 4.1, 40.16], [5.41, 5.02, 38.09], [2.91, 4.25, 38.09], [1.81, 5.02, 36.01], [6.71, 4.1, 36.01], [5.41, 5.02, 33.94], [2.91, 4.25, 33.94], [1.84, 5.04, 31.88], [6.72, 4.13, 31.84], [5.55, 4.99, 29.6], [3.06, 4.23, 29.94], [2.04, 5.03, 27.89], [6.93, 4.12, 27.52]], "relaxed_positions_A": [[0.0, 10.16, 7.15], [1.8, 1.23, 6.89], [1.8, 3.86, 6.89], [1.8, 2.54, 8.54], [0.0, 3.8, 8.72], [0.0, 1.27, 8.72], [7.18, 0.0, 10.59], [1.8, 1.27, 10.52], [1.8, 3.82, 10.52], [1.8, 2.54, 12.31], [0.0, 3.81, 12.31], [0.0, 1.27, 12.31], [0.0, 0.0, 14.1], [1.8, 1.27, 14.1], [1.8, 3.81, 14.1], [1.8, 2.54, 15.9], [0.0, 3.81, 15.9], [0.0, 1.27, 15.9], [0.0, 0.0, 17.7], [1.8, 1.27, 17.7], [1.8, 3.81, 17.7], [1.8, 2.54, 19.49], [0.0, 3.81, 19.49], [0.0, 1.27, 19.49], [7.18, 10.11, 21.28], [1.81, 1.32, 21.41], [1.78, 3.88, 21.21], [1.8, 2.47, 23.06], [0.22, 3.78, 23.26], [6.96, 1.2, 23.2], [0.18, 10.07, 24.82], [1.88, 1.27, 24.68], [3.07, 4.47, 26.58], [0.0, 5.08, 7.15], [1.8, 6.31, 6.89], [1.8, 8.94, 6.89], [1.8, 7.62, 8.54], [0.0, 8.88, 8.72], [0.0, 6.35, 8.72], [7.18, 5.08, 10.59], [1.8, 6.35, 10.52], [1.8, 8.9, 10.52], [1.8, 7.62, 12.31], [0.0, 8.89, 12.31], [0.0, 6.35, 12.31], [0.0, 5.08, 14.1], [1.8, 6.35, 14.1], [1.8, 8.89, 14.1], [1.8, 7.62, 15.9], [0.0, 8.89, 15.9], [0.0, 6.35, 15.9], [0.0, 5.08, 17.7], [1.8, 6.35, 17.7], [1.8, 8.89, 17.7], [1.8, 7.62, 19.49], [0.0, 8.89, 19.49], [0.0, 6.35, 19.49], [0.02, 5.15, 21.28], [1.78, 6.41, 21.35], [1.81, 9.01, 21.13], [1.78, 7.44, 23.26], [0.12, 8.75, 22.99], [7.01, 6.3, 23.08], [6.94, 5.11, 24.9], [1.73, 5.9, 24.66], [1.84, 8.83, 24.91], [3.59, 10.16, 7.15], [5.39, 1.23, 6.89], [5.39, 3.86, 6.89], [5.39, 2.54, 8.54], [3.59, 3.8, 8.72], [3.59, 1.27, 8.72], [3.59, 0.0, 10.59], [5.39, 1.27, 10.52], [5.39, 3.82, 10.52], [5.39, 2.54, 12.31], [3.59, 3.81, 12.31], [3.59, 1.27, 12.31], [3.59, 0.0, 14.1], [5.39, 1.27, 14.1], [5.39, 3.81, 14.1], [5.39, 2.54, 15.9], [3.59, 3.81, 15.9], [3.59, 1.27, 15.9], [3.59, 0.0, 17.7], [5.39, 1.27, 17.7], [5.39, 3.81, 17.7], [5.39, 2.54, 19.49], [3.59, 3.81, 19.49], [3.59, 1.27, 19.49], [3.61, 10.12, 21.28], [5.4, 1.35, 21.2], [5.4, 3.9, 21.43], [5.41, 2.61, 23.03], [3.37, 3.77, 23.21], [3.91, 1.18, 23.22], [3.45, 10.07, 24.8], [7.07, 0.72, 26.49], [5.38, 3.74, 24.74], [3.59, 5.08, 7.15], [5.39, 6.31, 6.89], [5.39, 8.94, 6.89], [5.39, 7.62, 8.54], [3.59, 8.88, 8.72], [3.59, 6.35, 8.72], [3.59, 5.08, 10.59], [5.39, 6.35, 10.52], [5.39, 8.9, 10.52], [5.39, 7.62, 12.31], [3.59, 8.89, 12.31], [3.59, 6.35, 12.31], [3.59, 5.08, 14.1], [5.39, 6.35, 14.1], [5.39, 8.89, 14.1], [5.39, 7.62, 15.9], [3.59, 8.89, 15.9], [3.59, 6.35, 15.9], [3.59, 5.08, 17.7], [5.39, 6.35, 17.7], [5.39, 8.89, 17.7], [5.39, 7.62, 19.49], [3.59, 8.89, 19.49], [3.59, 6.35, 19.49], [3.56, 5.15, 21.3], [5.38, 6.42, 21.21], [5.39, 8.96, 21.34], [5.38, 7.71, 23.18], [3.47, 8.8, 23.02], [3.7, 6.33, 23.07], [3.72, 5.07, 24.9], [5.37, 6.38, 25.04], [5.39, 9.23, 24.67], [0.28, 8.61, 50.07], [5.15, 7.71, 50.73], [4.23, 8.36, 48.54], [1.94, 7.44, 48.47], [0.63, 8.36, 46.37], [5.31, 7.6, 46.41], [4.23, 8.35, 44.32], [1.95, 7.43, 44.33], [0.64, 8.36, 42.25], [5.33, 7.59, 42.25], [4.23, 8.35, 40.18], [1.95, 7.43, 40.18], [0.64, 8.36, 38.1], [5.33, 7.59, 38.1], [4.23, 8.35, 36.03], [1.95, 7.43, 36.03], [0.64, 8.36, 33.96], [5.33, 7.59, 33.95], [4.22, 8.36, 31.91], [1.93, 7.45, 31.87], [0.67, 8.38, 29.74], [5.36, 7.56, 29.85], [3.85, 8.53, 28.22], [1.81, 7.43, 27.59], [2.68, 1.83, 50.07], [0.36, 0.94, 50.73], [6.63, 1.58, 48.54], [4.34, 0.66, 48.47], [3.03, 1.59, 46.37], [0.52, 0.83, 46.41], [6.63, 1.58, 44.32], [4.34, 0.66, 44.33], [3.04, 1.58, 42.25], [0.54, 0.81, 42.25], [6.63, 1.58, 40.18], [4.34, 0.66, 40.18], [3.04, 1.58, 38.1], [0.54, 0.81, 38.1], [6.63, 1.58, 36.03], [4.34, 0.66, 36.03], [3.04, 1.58, 33.96], [0.54, 0.81, 33.95], [6.58, 1.61, 31.92], [4.28, 0.67, 31.81], [2.9, 1.59, 29.72], [0.42, 0.83, 29.85], [6.44, 1.61, 27.82], [4.09, 0.7, 27.49], [5.07, 5.22, 50.07], [2.75, 4.32, 50.73], [1.84, 4.97, 48.54], [6.73, 4.05, 48.47], [5.42, 4.98, 46.37], [2.91, 4.21, 46.41], [1.84, 4.97, 44.32], [6.74, 4.05, 44.33], [5.43, 4.97, 42.25], [2.93, 4.2, 42.25], [1.84, 4.97, 40.18], [6.74, 4.05, 40.18], [5.43, 4.97, 38.1], [2.93, 4.2, 38.1], [1.84, 4.97, 36.03], [6.74, 4.05, 36.03], [5.43, 4.97, 33.96], [2.93, 4.2, 33.95], [1.87, 4.98, 31.91], [6.75, 4.08, 31.84], [5.57, 4.95, 29.65], [3.08, 4.16, 29.94], [2.04, 4.99, 27.92], [6.94, 4.09, 27.53]], "largest_force_eV_per_A": 0.075}, "notes_on_the_results": {"warnings": ["The joined cell has rearranged, moving an atom of O in ZrO₂ by 2.4 Å, and another search could end elsewhere.", "The crystals have begun to react or mix, and the values include that. These atoms have lost at least half of their shortest bonds to their own crystal, and are bonded to the other: 2 O of ZrO₂ (from Zr to Al)."]}, "run_times": ["structure search with the learned potential PET-MAD and D3 (204 atoms): 559 s on 16 vCPUs (AMD EPYC).", "r²SCAN+rVV10 potentials and edges of a bulk crystal in our DFT code, 2 runs (3 to 4 atoms): 3 to 4 s each on 16 vCPUs (AMD EPYC).", "HSE06 band edges of a bulk crystal in our DFT code, 2 runs (3 to 4 atoms): 7 s each on 16 vCPUs (AMD EPYC, Intel Xeon).", "r²SCAN+rVV10 relaxation of a slab in our DFT code, 5 runs (72 to 204 atoms): 34 to 1,365 s each on 16 vCPUs (AMD EPYC, Intel Xeon).", "r²SCAN+rVV10 single point of a slab in our DFT code, 5 runs (72 to 204 atoms): 79 to 290 s each on 16 vCPUs (AMD EPYC, Intel Xeon)."]}